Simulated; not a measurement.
{"material": "amorphous Si₅₄La₄₆ oxynitride with 40% N", "family": "silicate, aluminate and oxynitride glasses", "design": {"Al": 0, "Mg": 0, "Sr": 0, "La": 46, "Y": 0, "Sc": 0, "Ta": 0, "Ti": 0, "nitrogen": 40}, "nominal_atomic_percent": {"Si": 21.82, "La": 18.59, "O": 35.76, "N": 23.84}, "method": "One small cell of this glass, which a learned potential quenched from the melt. r²SCAN in the DFT code relaxed the atoms without spin, in a cell whose volume the potential had set, and HSE06 was run on the result. A gap lies between a cell's highest filled and lowest empty levels at Γ, so tail and defect states count. The formation energy is from the elements' crystals and O₂ and N₂ molecules, with no correction. The quench is many orders of magnitude faster than any real melt's, and the glass has no hydrogen or pores, so a deposited film may be denser or lighter. This composition may crystallise, unmix or lose nitrogen when it is really melted.", "check_against_measurements": "None of these values has been checked against measurements.", "atoms_in_the_cell": {"La": 15, "N": 19, "O": 28, "Si": 17}, "shows_crystalline_order": false, "formation_energy_ev_per_atom": -2.502, "r2scan_gap_ev": 2.892, "hse06_gap_ev": 3.763, "relaxation": {"converged": true, "steps": 7, "energy_change_ev": -0.177, "largest_force_left_ev_per_angstrom": 0.047}, "structure_from_the_learned_potential": {"cubic_cell_side_angstrom": 10.432, "positions_angstrom": {"La": [[3.35, 2.732, 2.9], [9.745, 7.496, 0.189], [9.268, 0.957, 4.641], [0.408, 0.586, 8.146], [5.123, 1.238, 6.087], [7.349, 10.029, 8.608], [5.128, 5.266, 6.574], [0.049, 4.641, 2.531], [8.867, 6.979, 6.869], [1.654, 3.716, 6.218], [2.057, 7.355, 7.639], [2.209, 4.478, 9.887], [6.47, 9.503, 2.138], [3.51, 10.323, 9.973], [9.205, 3.941, 8.722]], "N": [[4.675, 5.471, 4.108], [2.452, 0.58, 3.166], [3.99, 8.219, 0.79], [5.883, 4.132, 2.068], [0.707, 9.48, 4.313], [6.552, 8.087, 10.172], [7.681, 5.552, 3.688], [2.686, 5.912, 1.877], [1.318, 8.439, 1.98], [5.547, 5.713, 10.128], [6.865, 3.054, 10.024], [2.621, 7.394, 4.305], [3.339, 9.91, 5.613], [4.304, 3.134, 10.248], [8.001, 8.048, 4.922], [5.242, 0.817, 8.662], [10.248, 6.74, 3.846], [9.442, 2.031, 10.27], [10.235, 0.629, 2.153]], "O": [[3.022, 5.086, 7.701], [2.191, 9.513, 8.381], [9.519, 3.51, 4.53], [1.801, 7.076, 10.062], [2.04, 4.653, 4.012], [6.924, 3.083, 4.434], [5.509, 3.174, 7.602], [10.326, 5.152, 0.284], [7.063, 0.035, 4.323], [5.454, 1.54, 2.776], [1.246, 2.913, 1.401], [1.401, 0.797, 10.356], [5.896, 6.9, 2.123], [7.939, 2.386, 2.112], [6.318, 9.526, 6.622], [7.246, 0.458, 0.469], [3.569, 2.656, 5.247], [6.553, 6.826, 7.661], [9.513, 8.66, 8.582], [8.393, 7.93, 2.203], [8.27, 6.061, 9.317], [0.901, 2.986, 8.306], [4.073, 7.434, 6.489], [0.256, 5.73, 7.387], [8.821, 0.936, 7.021], [5.319, 8.524, 4.387], [7.941, 4.708, 6.356], [1.135, 1.245, 5.704]], "Si": [[8.591, 7.137, 3.627], [1.058, 7.892, 3.703], [3.099, 5.878, 3.553], [6.0, 5.56, 3.068], [0.332, 1.602, 0.868], [8.087, 4.261, 4.814], [5.417, 2.436, 9.062], [5.635, 4.101, 0.353], [2.502, 7.433, 1.109], [7.895, 1.949, 0.487], [6.721, 9.068, 5.148], [6.755, 6.653, 9.244], [6.521, 2.729, 2.852], [5.319, 7.205, 0.596], [2.041, 0.151, 4.815], [1.095, 10.102, 2.618], [3.836, 8.363, 5.177]]}}, "structure_relaxed_by_dft": {"cubic_cell_side_angstrom": 10.432, "positions_angstrom": {"La": [[3.338, 2.724, 2.911], [9.821, 7.515, 0.182], [9.263, 0.957, 4.704], [0.443, 0.581, 8.166], [5.074, 1.221, 6.11], [7.345, 9.977, 8.554], [5.158, 5.3, 6.569], [0.055, 4.612, 2.533], [8.9, 7.007, 6.889], [1.631, 3.761, 6.233], [2.11, 7.392, 7.675], [2.212, 4.465, 9.885], [6.618, 9.507, 2.084], [3.556, 10.359, 10.019], [9.232, 4.004, 8.785]], "N": [[4.674, 5.466, 4.096], [2.357, 0.611, 3.183], [3.967, 8.227, 0.798], [5.858, 4.125, 2.049], [0.671, 9.466, 4.326], [6.523, 8.122, 10.19], [7.693, 5.521, 3.628], [2.673, 5.895, 1.892], [1.311, 8.42, 2.016], [5.556, 5.729, 10.132], [6.882, 3.07, 10.0], [2.59, 7.368, 4.335], [3.267, 9.878, 5.639], [4.319, 3.136, 10.214], [7.924, 7.959, 4.923], [5.264, 0.833, 8.623], [10.23, 6.718, 3.881], [9.475, 2.064, 10.276], [10.165, 0.556, 2.11]], "O": [[3.023, 5.116, 7.677], [2.259, 9.551, 8.432], [9.508, 3.51, 4.575], [1.805, 7.066, 10.085], [2.044, 4.632, 4.024], [6.917, 3.074, 4.4], [5.503, 3.216, 7.583], [10.323, 5.143, 0.277], [7.105, 10.399, 4.261], [5.468, 1.518, 2.733], [1.246, 2.876, 1.447], [1.42, 0.782, 10.386], [5.893, 6.895, 2.117], [7.936, 2.404, 2.083], [6.308, 9.53, 6.566], [7.292, 0.473, 0.401], [3.554, 2.652, 5.257], [6.576, 6.884, 7.691], [9.584, 8.706, 8.566], [8.429, 7.899, 2.199], [8.284, 6.12, 9.349], [0.945, 3.027, 8.34], [4.107, 7.443, 6.478], [0.259, 5.725, 7.415], [8.823, 0.866, 6.992], [5.266, 8.563, 4.337], [7.884, 4.741, 6.318], [1.109, 1.236, 5.748]], "Si": [[8.582, 7.107, 3.629], [1.034, 7.872, 3.733], [3.09, 5.863, 3.567], [5.994, 5.552, 3.049], [0.331, 1.575, 0.885], [8.07, 4.256, 4.799], [5.426, 2.451, 9.025], [5.638, 4.101, 0.335], [2.498, 7.42, 1.137], [7.921, 1.973, 0.464], [6.682, 9.034, 5.099], [6.766, 6.688, 9.273], [6.515, 2.724, 2.819], [5.301, 7.224, 0.61], [1.999, 0.154, 4.828], [1.037, 10.08, 2.637], [3.815, 8.362, 5.167]]}}, "run_times": ["a learned potential's quench at 7 K/ps in LAMMPS, 4 melts to a run, 4 runs (401 atoms): 3,680 to 4,101 s each on 4 vCPUs (AMD EPYC).", "a learned potential's quench of 6 small cells in LAMMPS (79 atoms): 291 s on 4 vCPUs (AMD EPYC).", "r²SCAN relaxation, 6 runs (77 to 79 atoms): 33 to 57 s each on 16 vCPUs (AMD EPYC, Intel Xeon).", "r²SCAN single point, 6 runs (77 to 79 atoms): 7 to 13 s each on 16 vCPUs (AMD EPYC).", "HSE06 single point, 6 runs (77 to 79 atoms): 20 to 41 s each on 16 vCPUs (AMD EPYC)."]}